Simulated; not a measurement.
{"property": "local vibrational modes of a defect", "host": "monoclinic HfO₂", "formula": "HfO2", "defect": "C on a site of O paired with C on a site of O", "symbol": "C_O–C_O", "charge": "-2", "space_group_of_the_host": "P2_1/c", "series": ["Local modes of C on a site of O paired with another defect, in monoclinic HfO₂", "Local modes of C_O–C_O in monoclinic HfO₂, by charge", "Local modes of C_O–C_O(-2) across hosts"], "method": "Every value is calculated by DFT, and not measured, in the plane-wave PAW program VASP 6.6.1, and is in the meta-GGA r²SCAN unless it's under another method's name. The cell has 96 sites, on the lattice of r²SCAN in our DFT code, with one mean-value k-point, a cutoff of 500 eV and the PAW files C_GW_new, Hf_sv_GW and O_GW_new. Its charge has a uniform background, and its forces no correction for that. Each run began with a rough one in PBEsol, from neutral atoms, whose mismatch in charge can set off a BRMIX warning there. The form and spin that it starts from were the lowest at this charge in HSE06, in a search of many sites, shapes and spins in our DFT code, on an earlier build, in which this charge is stable for some Fermi levels. That leaves out states whose carrier spreads into the host's bands. Such a search misses a lower form in about 4% of cases. r²SCAN relaxed that start, and moved each light atom (C#2 and C#1) by ±0.02 Å along three axes. The other force constants began as the perfect supercell's in r²SCAN, with guessed springs for new bonds. Those that a local mode needs were then calculated, by further moves along it, until at least 95% of it lay along calculated moves. That analysis is by our own code. To compare methods, the screened hybrid HSE06 and the GGAs PBEsol and RPBE were each set to relax the defect in that cell, and to move it there along the highest of those modes, up to three (only the highest of a degenerate set), allowing for a small change in their shape. All keep that one lattice. Each method's own would change its values. There is no dispersion term, spin–orbit coupling, temperature or zero-point expansion of the lattice.", "lab_check": "For modes of heavier atoms, r²SCAN passed a check against 45 measured lines in semiconductors, with none in an oxide. It found no mode for one. Its harmonic values of the rest were 2.0% off on average and 9% at worst, and its changes between defects in one host were 8% off, with the right sign in 269 of the 270 that were over 3%. HSE06 was about 2% off, and PBEsol and RPBE 3 to 4% too low. Over both H and heavier atoms, 45 isotope shifts were 4.6% off. Most of the measured lines were read in abstracts, reviews and tables, and no mode in a gap of the host's bands was among them.", "known_error": "In 95 defects in oxides, nitrides and other crystals with wide gaps, a cell of about twice this size changed local modes by 0.5% on average and 2.6% at most, but for one that relaxed otherwise. A 2×2×2 k-mesh changed those of about 120 defects by 0.2% on average and 3% at most. Harder PAW files at 950 eV changed 115 defects' modes by 0.5% on average and 7% at most. Moving every atom changed three defects' by at most 0.2%. A mode near a band's edge can count as local in one cell and not in another, and one can be missed if it's weakly localised, above all in a gap, or if it lies mostly on a displaced neighbour. Under 1,000 cm⁻¹ HSE06's values, which come from its forces, are now and then rough. ", "definitions": "A local mode here lies outside the perfect crystal's phonon bands (over 1% above their top, or in a gap and 2.5% clear of them), and has at least 30% of its kinetic energy on the light atoms and their neighbours. The defect's other atoms may have modes of their own, which are given apart, and only where they were calculated and lie over 2% above the bands. The point group is that of the atoms within about 3 Å of the defect, to 0.05 Å. Modes that it makes degenerate are given as one, at their mean, since the cell's shape and its k-points can split them, and can lower the point group too. Wavenumbers are harmonic unless they're called anharmonic, and are for each element's commonest isotope. Whether a mode shows in infrared absorption or Raman scattering isn't calculated. A light atom's force constants and own wavenumbers are with every other atom held, along its three principal axes, and aren't lines of a spectrum. Its quartiles are those of the wavenumbers among which its kinetic energy along that axis is shared once all atoms move. Inside the host's bands these are rough, since they rest mostly on the perfect crystal's force constants, and are no sharp lines. A small v is a vacancy.", "structure_in_r²SCAN": {"shape": "One C lies 0.47 Å from a 4-fold site of O, with 1 C at 1.55 Å, 4 Hf at 2.10 to 2.24 Å and 1 O at 2.69 Å. One C lies 0.63 Å from a 3-fold site of O, with 1 C at 1.55 Å, 4 Hf at 2.11 to 2.74 Å and 1 O at 2.67 Å. Those two atoms are 1.55 Å apart.", "point_group": "C1", "atoms_Å": {"C#1": "0.000 0.000 0.000", "C#2": "1.235 0.569 0.754", "Hf#3": "1.159 1.142 -1.335", "Hf#4": "3.175 1.347 1.020", "Hf#5": "0.649 -1.248 1.672", "Hf#6": "-1.008 -1.401 -1.424", "Hf#7": "-1.335 1.470 1.046", "O#8": "2.346 -0.406 -1.901", "O#9": "2.905 2.123 -0.876"}, "largest_force_left_eV/Å": 0.005}, "electrons_in_r²SCAN": {"net_spin_μB": 0, "least_gap_within_one_spin_at_the_k_point_eV": 1.88, "energies_of_other_net_spins_above_it_unrelaxed_eV": {"2 μB": 1.92}}, "top_of_the_host's_phonon_bands_in_r²SCAN": "820 cm⁻¹, from the force constants of a perfect cell of 144 sites. Those lack the long-range field of the longest longitudinal optical waves, which may lie higher, or in a gap. Without that field a gap among the optical bands can also close, and a mode in it then isn't listed.", "local_modes": [{"r²SCAN_wavenumber_cm⁻¹": 965, "degeneracy": 1, "lies": "18% above the host's phonon bands", "motion": "It mainly stretches C#1–C#2.", "shares_of_its_kinetic_energy": {"C#2": 0.59, "C#1": 0.4}, "moves_for_a_longest_of_1": {"C#1": "-0.51 -0.43 -0.47", "C#2": "0.79 0.56 0.26", "O#9": "0.01 -0.02 0.05"}, "changes_of_bonds_with_those_moves": {"C#1–C#2": 1.75, "C#2–Hf#4": -0.98, "C#2–Hf#5": 0.6, "C#2–Hf#3": 0.13, "C#2–Hf#7": 0.53, "C#1–Hf#3": 0.22, "C#1–Hf#5": 0.28, "C#1–Hf#6": -0.81, "C#1–Hf#7": 0.2}, "isotopes_in_r²SCAN": [{"change": "¹³C in place of ¹²C at C#2 and C#1", "wavenumber_cm⁻¹": 928, "shift_cm⁻¹": -37.3}], "by_method_cm⁻¹": {"r²SCAN": 965, "HSE06": 999, "PBEsol": 984, "RPBE": 966}, "methods'_range_as_%_of_their_mean": 3.5}, {"r²SCAN_wavenumber_cm⁻¹": 833, "degeneracy": 1, "lies": "2% above the host's phonon bands, but so near them that the longest longitudinal optical waves, which the cell lacks, may reach it", "shares_of_its_kinetic_energy": {"C#2": 0.38, "C#1": 0.32, "O#9": 0.08, "O#8": 0.06}, "moves_for_a_longest_of_1": {"C#1": "-0.40 -0.65 0.52", "C#2": "-0.08 -0.61 0.79", "O#8": "0.22 -0.26 -0.09", "O#9": "0.31 0.25 -0.04"}, "changes_of_bonds_with_those_moves": {"C#1–C#2": 0.39, "C#2–Hf#4": 0.2, "C#2–Hf#5": -0.92, "C#2–Hf#3": 0.96, "C#1–Hf#3": 0.94, "C#1–Hf#5": -0.68, "C#1–Hf#6": -0.26}, "isotopes_in_r²SCAN": [{"change": "¹³C in place of ¹²C at C#2 and C#1", "no_value": "It then mixes with other modes, or no longer counts as local."}], "by_method_cm⁻¹": {"r²SCAN": 833, "HSE06": 837, "PBEsol": 812, "RPBE": 820}, "methods'_range_as_%_of_their_mean": 3.1}], "light_atoms_in_r²SCAN": [{"atom": "C#2", "neighbours_Å": {"C#1": 1.554, "Hf#4": 2.108, "Hf#5": 2.118, "Hf#3": 2.167, "Hf#7": 2.739}, "principal_axes": [{"axis": "0.70 0.71 -0.09", "force_constant_eV/Å²": 30.8, "own_wavenumber_cm⁻¹": 835, "quartiles_cm⁻¹": [760, 970, 970]}, {"axis": "-0.37 0.25 -0.90", "force_constant_eV/Å²": 24.3, "own_wavenumber_cm⁻¹": 742, "quartiles_cm⁻¹": [620, 770, 830]}, {"axis": "0.61 -0.66 -0.43", "force_constant_eV/Å²": 7.53, "own_wavenumber_cm⁻¹": 413, "quartiles_cm⁻¹": [330, 380, 480]}]}, {"atom": "C#1", "neighbours_Å": {"C#2": 1.554, "Hf#3": 2.104, "Hf#5": 2.185, "Hf#6": 2.237, "Hf#7": 2.244}, "principal_axes": [{"axis": "0.54 0.75 -0.39", "force_constant_eV/Å²": 25.9, "own_wavenumber_cm⁻¹": 766, "quartiles_cm⁻¹": [730, 780, 830]}, {"axis": "-0.34 -0.23 -0.91", "force_constant_eV/Å²": 24.8, "own_wavenumber_cm⁻¹": 749, "quartiles_cm⁻¹": [540, 760, 970]}, {"axis": "0.77 -0.62 -0.13", "force_constant_eV/Å²": 13.7, "own_wavenumber_cm⁻¹": 557, "quartiles_cm⁻¹": [500, 560, 610]}]}], "bonds_by_method_Å": {"C#1–C#2": {"r²SCAN": 1.554, "HSE06": 1.55, "PBEsol": 1.539, "RPBE": 1.557}}, "host_crystal": {"primitive_cell_Å": ["5.1136 0.0000 -0.0068", "0.0000 5.1816 0.0000", "-0.8647 0.0000 5.2237"], "supercell_matrices": {"96 sites": [[0, 0, -2], [2, 0, 1], [-1, -2, 0]]}}, "run_times": ["r²SCAN relaxation, force constants and local modes, in VASP, in the small cell (96 atoms): 2,456 s on 32 vCPUs (AMD EPYC).", "HSE06 relaxation and displacements, in VASP, in the small cell (96 atoms): 5,398 s on 32 vCPUs (AMD EPYC).", "PBEsol relaxation and displacements, in VASP, in the small cell (96 atoms): 847 s on 16 vCPUs (AMD EPYC).", "RPBE relaxation and displacements, in VASP, in the small cell (96 atoms): 1,192 s on 16 vCPUs (AMD EPYC).", "r²SCAN single point at another spin, in VASP, in the small cell (96 atoms): 216 s on 32 vCPUs (AMD EPYC)."]}